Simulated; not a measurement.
{"material": "Pm-3m SrZrO₃(100) on Fm-3m KBr(100)", "family": "junctions of semiconductors and insulators", "design": {"substrate": "KBr", "film": "SrZrO3 Pm-3m", "fit": 1}, "method": "One abrupt interface between two stoichiometric slabs in vacuum, at 0 K, with the film strained to the substrate. Indices are on the axes of each space group's standard setting. Each crystal was relaxed beforehand in r²SCAN+rVV10 in VASP. The learned potential PET-MAD ranked its faces and endings, and with D3 chose the arrangement, and but for magnetic metals and some other magnets set the film's thinning and inner displacements and each slab's far face, which DFT holds as they are. r²SCAN+rVV10 in our DFT code (PAW, 480 eV, dipole correction) relaxed up to 6 Å on each side of the interface, and the same atoms of each slab alone, for up to three pairs of endings. The values are those of the pair with the highest work of separation less the cost of its two cuts, which is the potential's less what the bare slabs gain in DFT. Band edges are those of the unstrained bulk crystals in HSE06, plus any spin–orbit shift from r²SCAN in VASP, lined up by the atoms' potentials in each slab's middle, and followed to the interface along any field there.", "check_against_measurements": {"summary": "The valence offsets were compared with published measurements on 103 pairs, whatever face was measured, and the conduction offsets on 40, many of them derived from measured gaps. They were 0.91 and 0.93 eV off (root mean square). Half of the valence offsets were within 0.38 eV, but 19 missed by over 1 eV, and the worst by 3.9 eV. Sorted afterwards, those with a face that is said to be made neutral by a partly filled plane, or with a warning of a field, did no better than predicting no change, and those with a gap of over 6 eV were about 1.2 eV off. The work and the dipole are unchecked. About a fifth of the library was added after this comparison: most of its magnets, ordered alloys and semimetals, every crystal of over 24 atoms, and those with Pr, Nd or a noble gas.", "properties": {"valence offset": {"bar": "missed, with a mean error in a change of 0.92 eV, against a bar of 0.35 and 1.76 for predicting no change", "least_change_taken_as_resolved": "0.95 eV"}, "conduction offset": {"bar": "missed, with a mean error in a change of 0.70 eV, against a bar of 0.35 and 1.42 for predicting no change", "least_change_taken_as_resolved": "0.95 eV"}}}, "known_limit": "Our DFT code often warns that a k-mesh, which is shifted off Γ, lacks the crystal's symmetry. For 107 bulk crystals with that warning, the HSE06 gaps were within 0.1 eV of VASP's. Its effect on the slabs is untested.", "warnings": ["Nothing tests how far the two crystals would react in time, or whether this interface could be grown. Other faces, endings or oxygen contents can give very different values."], "substrate": {"formula": "KBr", "space_group": "Fm-3m", "lattice_lengths_A": [6.545, 6.545, 6.545], "face": "(100)", "cells_in_the_ending": 1, "outer_planes_before_relaxing": "KBr, KBr at 3.3 Å", "on_the_relaxed_bare_face": "each element's outermost atom lies at a depth of 0.0 Å for Br and 0.0 Å for K", "hse06_gap_eV": 5.52, "r2scan_rvv10_gap_without_spin_orbit_coupling_eV": 5.05, "spin_orbit_coupling_included": true, "bare_ionisation_energy_eV": 6.46, "bare_electron_affinity_eV": 0.95}, "film": {"formula": "SrZrO3", "space_group": "Pm-3m", "lattice_lengths_A": [4.14, 4.14, 4.14], "face": "(100)", "cells_in_the_ending": 1, "outer_planes_before_relaxing": "ZrO₂, SrO at 2.1 Å", "on_the_relaxed_bare_face": "each element's outermost atom lies at a depth of 0.0 Å for O, 0.4 Å for Zr and 2.3 Å for Sr", "note": "The lattice lengths are the unstrained crystal's, and the bare levels the strained film's.", "hse06_gap_eV": 4.85, "r2scan_rvv10_gap_without_spin_orbit_coupling_eV": 3.9, "spin_orbit_coupling_included": true, "bare_ionisation_energy_eV": 6.15, "bare_electron_affinity_eV": 1.3}, "fit": "5 cells of SrZrO₃(100) on 4 of KBr(100), with [02-1] along [011], in 85.7 Å² and 173 atoms; the film is strained by +0.0% and +0.0% in the plane and +0.2% along its normal", "values": {"valence_offset_eV": 0.52, "conduction_offset_eV": -0.15, "work_of_separation_J_per_m2": 0.45, "shortest_distance_across_A": 2.67, "interface_dipole_eV": 0.21, "alignment": "between types I and II, as the two conduction edges are nearly level"}, "standard_errors": {}, "definitions": {"valence_offset_eV": "The film's valence edge less the substrate's.", "conduction_offset_eV": "The film's conduction edge less the substrate's.", "work_of_separation_J_per_m2": "The energy to part the interface into two relaxed slabs, with the film still strained.", "shortest_distance_across_A": "The shortest distance between an atom of the substrate and one of the film.", "interface_dipole_eV": "How far joining raises the film's levels against the substrate's, from where a common vacuum level puts them."}, "search": ["the learned potential PET-MAD, with D3's dispersion, relaxed 32 placings of 2 pairs of endings, and has a work of separation of 0.50 J/m² for this one", "KBr ends, before relaxing and in one cell of its face, in KBr, KBr at 3.3 Å", "SrZrO₃ ends, before relaxing and in one cell of its face, in ZrO₂, SrO at 2.1 Å"], "other_endings": ["in the same DFT with SrZrO₃ ending in SrO, ZrO₂ at 2.1 Å, which ranks 0.06 J/m² behind: valence offset +1.02 eV, conduction offset +0.35 eV, dipole −0.18 eV and work of separation 0.36 J/m², with a bare ionisation energy of 5.26 eV for SrZrO₃ and O–K nearest across (its joined cell's furthest atom, of O, moved 0.73 Å)"], "bonding": "shortest distance across 2.67 Å (O–K, the film's atom first); contacts within 1.17 times their covalent radii and 0.7 Å of both atoms' shortest: O–K 4.7 per nm² at 2.67–2.90 Å, Zr–Br 3.5 per nm² at 3.04–3.30 Å, Zr–K 2.3 per nm² at 3.36–3.57 Å", "structure": {"cell_A": [[9.256, 0.0, 0.0], [0.0, 9.256, 0.0], [0.0, 0.0, 51.2]], "symbols": "K Br K Br K Br K Br K Br K Br K Br K Br K Br K Br K Br K Br K Br K Br K Br K Br K Br K Br K Br K Br K Br K Br K Br K Br Sr O Zr O O Sr O Zr O O Sr O Zr O O Sr O Zr O O Sr O Zr O O Sr O Zr O O Sr O Zr O O Sr O Zr O O Sr O Zr O O Sr O Zr O O Sr O Zr O O Sr O Zr O O Sr O Zr O O Sr O Zr O O Sr O Zr O O Sr O Zr O O Sr O Zr O O Sr O Zr O O Sr O Zr O O Sr O Zr O O Sr O Zr O O Sr O Zr O O Sr O Zr O O Sr O Zr O O Sr O Zr O O", "substrate_atoms": 48, "positions_from_the_learned_potential_A": [[2.32, 2.31, 6.7], [9.26, 4.63, 6.68], [0.01, 0.01, 9.95], [2.31, 2.31, 9.96], [2.31, 2.31, 13.23], [4.63, -0.0, 13.23], [0.0, 0.0, 16.5], [2.31, 2.31, 16.5], [2.27, 2.31, 19.77], [0.04, 4.66, 19.91], [9.14, 9.22, 22.95], [2.25, 2.34, 23.16], [2.32, 6.94, 6.7], [9.26, 9.25, 6.68], [0.01, 4.64, 9.95], [2.31, 6.94, 9.96], [2.31, 6.94, 13.23], [4.63, 4.63, 13.23], [-0.0, 4.63, 16.5], [2.31, 6.94, 16.5], [2.29, 6.98, 19.8], [9.21, 0.0, 19.75], [9.25, 4.7, 23.38], [2.19, 7.18, 23.2], [6.94, 2.31, 6.7], [4.63, 4.63, 6.68], [4.64, 0.01, 9.95], [6.94, 2.31, 9.96], [6.94, 2.31, 13.23], [9.26, -0.0, 13.23], [4.63, -0.0, 16.5], [6.94, 2.31, 16.5], [6.98, 2.38, 19.76], [4.57, 4.61, 19.73], [4.95, 0.14, 22.94], [7.16, 2.4, 23.09], [6.94, 6.94, 6.7], [4.63, 9.25, 6.68], [4.64, 4.64, 9.95], [6.94, 6.94, 9.96], [6.94, 6.94, 13.23], [9.26, 4.63, 13.23], [4.63, 4.63, 16.5], [6.94, 6.94, 16.5], [6.93, 6.89, 19.75], [4.64, 0.04, 19.78], [4.32, 4.68, 22.9], [6.75, 6.68, 22.98], [1.6, 0.7, 44.25], [0.27, 6.91, 44.52], [0.51, 7.07, 42.49], [2.35, 7.9, 42.42], [8.76, 8.86, 42.45], [1.49, 0.71, 40.32], [0.41, 6.98, 40.38], [0.48, 7.08, 38.32], [2.33, 8.0, 38.32], [8.81, 8.93, 38.32], [1.4, 0.6, 36.25], [0.48, 7.08, 36.25], [0.48, 7.08, 34.17], [2.33, 8.0, 34.17], [8.81, 8.93, 34.17], [1.4, 0.6, 32.1], [0.48, 7.08, 32.1], [0.47, 7.1, 30.04], [2.35, 7.96, 29.85], [8.93, 9.01, 30.25], [1.3, 0.6, 27.95], [0.27, 7.19, 27.97], [0.54, 7.11, 26.01], [2.35, 8.02, 26.48], [8.85, 8.92, 25.66], [3.45, 6.26, 44.25], [2.12, 3.21, 44.52], [2.36, 3.37, 42.49], [4.2, 4.2, 42.42], [1.36, 5.16, 42.45], [3.34, 6.27, 40.32], [2.26, 3.28, 40.38], [2.33, 3.37, 38.32], [4.18, 4.3, 38.32], [1.4, 5.22, 38.32], [3.25, 6.15, 36.25], [2.33, 3.37, 36.25], [2.33, 3.37, 34.17], [4.18, 4.3, 34.17], [1.4, 5.22, 34.17], [3.25, 6.15, 32.1], [2.33, 3.37, 32.1], [2.33, 3.37, 30.02], [4.28, 4.07, 30.23], [1.41, 5.25, 30.09], [3.26, 6.16, 27.96], [2.61, 3.68, 27.97], [2.38, 3.34, 26.0], [4.22, 4.22, 25.56], [1.38, 5.2, 25.97], [7.15, 8.11, 44.25], [5.82, 5.06, 44.52], [6.06, 5.22, 42.49], [7.9, 6.05, 42.42], [5.06, 7.01, 42.45], [7.05, 8.12, 40.32], [5.96, 5.13, 40.38], [6.03, 5.22, 38.32], [7.88, 6.15, 38.32], [5.11, 7.08, 38.32], [6.96, 8.0, 36.25], [6.03, 5.22, 36.25], [6.03, 5.22, 34.17], [7.88, 6.15, 34.17], [5.11, 7.08, 34.17], [6.96, 8.0, 32.1], [6.03, 5.22, 32.1], [6.01, 5.21, 30.05], [7.8, 6.28, 30.02], [4.97, 7.0, 30.15], [7.0, 7.84, 27.82], [5.7, 5.2, 27.98], [6.0, 5.2, 26.02], [7.89, 6.06, 26.12], [5.05, 7.03, 26.14], [9.0, 4.41, 44.25], [7.67, 1.36, 44.52], [7.92, 1.52, 42.49], [0.5, 2.34, 42.42], [6.91, 3.3, 42.45], [8.9, 4.42, 40.32], [7.81, 1.42, 40.38], [7.88, 1.52, 38.32], [0.48, 2.45, 38.32], [6.96, 3.37, 38.32], [8.81, 4.3, 36.25], [7.88, 1.52, 36.25], [7.88, 1.52, 34.17], [0.48, 2.45, 34.17], [6.96, 3.37, 34.17], [8.81, 4.3, 32.1], [7.88, 1.52, 32.1], [7.87, 1.5, 30.03], [0.46, 2.49, 29.8], [7.09, 3.43, 29.89], [8.84, 4.3, 27.82], [7.74, 1.04, 27.95], [7.79, 1.48, 26.0], [0.44, 2.45, 26.26], [6.93, 3.32, 26.4], [5.3, 2.56, 44.25], [3.97, 8.76, 44.52], [4.21, 8.92, 42.49], [6.05, 0.49, 42.42], [3.21, 1.45, 42.45], [5.19, 2.57, 40.32], [4.11, 8.83, 40.38], [4.18, 8.93, 38.32], [6.03, 0.6, 38.32], [3.25, 1.52, 38.32], [5.11, 2.45, 36.25], [4.18, 8.93, 36.25], [4.18, 8.93, 34.17], [6.03, 0.6, 34.17], [3.25, 1.52, 34.17], [5.11, 2.45, 32.1], [4.18, 8.93, 32.1], [4.18, 8.93, 30.07], [5.97, 0.74, 30.3], [3.09, 1.43, 29.94], [5.08, 2.49, 28.04], [4.73, 9.02, 28.07], [4.22, 8.93, 26.21], [5.97, 0.55, 25.62], [3.24, 1.5, 26.42]], "relaxed_positions_A": [[2.32, 2.31, 6.7], [9.26, 4.63, 6.68], [0.01, 0.01, 9.95], [2.31, 2.31, 9.96], [2.31, 2.31, 13.23], [4.63, 0.0, 13.23], [0.0, 0.0, 16.5], [2.31, 2.31, 16.5], [2.26, 2.31, 19.79], [0.03, 4.66, 19.85], [9.15, 9.22, 22.96], [2.25, 2.33, 23.14], [2.32, 6.94, 6.7], [9.26, 9.25, 6.68], [0.01, 4.64, 9.95], [2.31, 6.94, 9.96], [2.31, 6.94, 13.23], [4.63, 4.63, 13.23], [0.0, 4.63, 16.5], [2.31, 6.94, 16.5], [2.29, 6.99, 19.82], [9.21, 0.01, 19.73], [9.23, 4.68, 23.47], [2.19, 7.15, 23.16], [6.94, 2.31, 6.7], [4.63, 4.63, 6.68], [4.64, 0.01, 9.95], [6.94, 2.31, 9.96], [6.94, 2.31, 13.23], [9.26, 0.0, 13.23], [4.63, 0.0, 16.5], [6.94, 2.31, 16.5], [6.97, 2.39, 19.77], [4.57, 4.62, 19.72], [4.94, 0.15, 22.95], [7.14, 2.41, 23.04], [6.94, 6.94, 6.7], [4.63, 9.25, 6.68], [4.64, 4.64, 9.95], [6.94, 6.94, 9.96], [6.94, 6.94, 13.23], [9.26, 4.63, 13.23], [4.63, 4.63, 16.5], [6.94, 6.94, 16.5], [6.93, 6.89, 19.77], [4.64, 0.04, 19.77], [4.33, 4.68, 22.92], [6.77, 6.71, 22.98], [1.6, 0.7, 44.26], [0.27, 6.91, 44.52], [0.51, 7.06, 42.5], [2.35, 7.89, 42.42], [8.76, 8.85, 42.45], [1.49, 0.71, 40.33], [0.41, 6.97, 40.38], [0.48, 7.07, 38.33], [2.33, 7.99, 38.33], [8.81, 8.92, 38.33], [1.41, 0.59, 36.25], [0.48, 7.07, 36.25], [0.48, 7.07, 34.18], [2.33, 7.99, 34.18], [8.81, 8.92, 34.18], [1.41, 0.59, 32.1], [0.48, 7.07, 32.1], [0.47, 7.09, 30.05], [2.36, 7.95, 29.86], [8.93, 8.99, 30.24], [1.31, 0.59, 27.96], [0.27, 7.2, 27.97], [0.54, 7.11, 26.02], [2.36, 8.01, 26.47], [8.86, 8.92, 25.64], [3.45, 6.25, 44.26], [2.12, 3.2, 44.52], [2.36, 3.36, 42.5], [4.2, 4.19, 42.42], [1.36, 5.15, 42.45], [3.35, 6.26, 40.33], [2.26, 3.27, 40.38], [2.33, 3.37, 38.33], [4.18, 4.29, 38.33], [1.41, 5.22, 38.33], [3.26, 6.14, 36.25], [2.33, 3.37, 36.25], [2.33, 3.37, 34.18], [4.18, 4.29, 34.18], [1.41, 5.22, 34.18], [3.26, 6.14, 32.1], [2.33, 3.37, 32.1], [2.33, 3.36, 30.03], [4.27, 4.08, 30.23], [1.41, 5.24, 30.09], [3.27, 6.15, 27.97], [2.61, 3.68, 27.97], [2.39, 3.33, 26.01], [4.22, 4.23, 25.55], [1.37, 5.2, 25.96], [7.15, 8.1, 44.26], [5.82, 5.05, 44.52], [6.07, 5.21, 42.5], [7.91, 6.04, 42.42], [5.06, 7.0, 42.45], [7.05, 8.11, 40.33], [5.96, 5.12, 40.38], [6.03, 5.22, 38.33], [7.89, 6.14, 38.33], [5.11, 7.07, 38.33], [6.96, 7.99, 36.25], [6.03, 5.22, 36.25], [6.03, 5.22, 34.18], [7.89, 6.14, 34.18], [5.11, 7.07, 34.18], [6.96, 7.99, 32.1], [6.03, 5.22, 32.1], [6.02, 5.2, 30.06], [7.81, 6.27, 30.01], [5.0, 7.01, 30.13], [6.99, 7.84, 27.85], [5.7, 5.17, 27.99], [6.0, 5.19, 26.03], [7.89, 6.06, 26.12], [5.07, 7.03, 26.16], [9.0, 4.4, 44.26], [7.68, 1.35, 44.52], [7.92, 1.51, 42.5], [0.5, 2.34, 42.42], [6.91, 3.3, 42.45], [8.9, 4.41, 40.33], [7.81, 1.42, 40.38], [7.89, 1.51, 38.33], [0.48, 2.44, 38.33], [6.96, 3.37, 38.33], [8.81, 4.29, 36.25], [7.89, 1.51, 36.25], [7.89, 1.51, 34.18], [0.48, 2.44, 34.18], [6.96, 3.37, 34.18], [8.81, 4.29, 32.1], [7.89, 1.51, 32.1], [7.87, 1.5, 30.04], [0.46, 2.48, 29.8], [7.09, 3.42, 29.9], [8.85, 4.29, 27.83], [7.74, 1.05, 27.95], [7.79, 1.47, 26.0], [0.45, 2.45, 26.24], [6.94, 3.32, 26.38], [5.3, 2.55, 44.26], [3.97, 8.76, 44.52], [4.22, 8.91, 42.5], [6.05, 0.48, 42.42], [3.21, 1.45, 42.45], [5.2, 2.56, 40.33], [4.11, 8.82, 40.38], [4.18, 8.92, 38.33], [6.03, 0.59, 38.33], [3.26, 1.51, 38.33], [5.11, 2.44, 36.25], [4.18, 8.92, 36.25], [4.18, 8.92, 34.18], [6.03, 0.59, 34.18], [3.26, 1.51, 34.18], [5.11, 2.44, 32.1], [4.18, 8.92, 32.1], [4.19, 8.92, 30.07], [5.97, 0.74, 30.29], [3.09, 1.43, 29.94], [5.09, 2.47, 28.04], [4.72, 9.03, 28.07], [4.22, 8.92, 26.2], [5.97, 0.56, 25.6], [3.24, 1.49, 26.41]], "largest_force_eV_per_A": 0.04}, "run_times": ["structure search with the learned potential PET-MAD and D3 (173 atoms): 353 s on 16 vCPUs (Intel Xeon).", "r²SCAN+rVV10 potentials and edges of a bulk crystal in our DFT code, 2 runs (2 to 5 atoms): 4 s each on 16 vCPUs (AMD EPYC).", "HSE06 band edges of a bulk crystal in our DFT code, 2 runs (2 to 5 atoms): 7 to 13 s each on 16 vCPUs (AMD EPYC, Intel Xeon).", "r²SCAN+rVV10 relaxation of a slab in our DFT code, 5 runs (48 to 173 atoms): 18 to 521 s each on 16 vCPUs (AMD EPYC, Intel Xeon).", "r²SCAN+rVV10 single point of a slab in our DFT code, 5 runs (48 to 173 atoms): 17 to 190 s each on 16 vCPUs (AMD EPYC, Intel Xeon)."]}